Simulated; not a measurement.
{"material": "P6₂22 NbSi₂(10-10) on Pnma LaRhO₃(001)", "family": "metals on semiconductors and insulators", "design": {"substrate": "LaRhO3", "film": "NbSi2", "fit": 1}, "method": "One abrupt interface between two stoichiometric slabs in vacuum, at 0 K, with the film strained to the substrate. Indices are on the axes of each space group's standard setting. Each crystal was relaxed beforehand in r²SCAN+rVV10 in VASP. The learned potential PET-MAD ranked its faces and endings, and with D3 chose the arrangement, and but for magnetic metals and some other magnets set the film's thinning and inner displacements and each slab's far face, which DFT holds as they are. r²SCAN+rVV10 in our DFT code (PAW, 480 eV, dipole correction) relaxed up to 6 Å on each side of the interface, and the same atoms of each slab alone, for up to three pairs of endings. The values are those of the pair with the highest work of separation less the cost of its two cuts, which is the potential's less what the bare slabs gain in DFT. Band edges are those of the unstrained bulk crystals in HSE06, plus any spin–orbit shift from r²SCAN in VASP, lined up by the atoms' potentials in each slab's middle, and followed to the interface along any field there.", "check_against_measurements": {"summary": "The barriers were compared with published measurements on 249 pairs, whatever face was measured and with a pair's two barriers related by its measured gap, and were 0.45 eV off for electrons and 0.53 for holes (root mean square), with the largest misses on wide gaps. Their differences between two substrates under one metal beat predicting none, though for electrons only narrowly without the gaps of over 5 eV, but those between two metals on one substrate didn't: they were 0.44 eV off against 0.38, though 70% of those measured at 0.2 eV or more had the right sign. The works were compared with those of 62 pairs, mostly from liquid drops on ceramics or glass and then raised by 28% (the median by which the solid metals' calculated surface energies exceed their liquids' measured surface tensions), and were 0.76 J/m² too high on average, most of all on nitrides, SiC and diamond, and their differences were worse than predicting none (1.04 against 0.54 J/m²). The dipole is unchecked. Where two metals' barriers were calculated to differ by 0.65 eV or more, the measured difference was typically a third of that, so a ranking of metals is the calculation's, and may not hold in real contacts. The 25 electron barriers that were calculated at 0.6 eV or less, with 1.5 eV or more for holes, were 0.5 eV too low on average. About a fifth of the library was added after this comparison: most of its magnets, ordered alloys and semimetals, every crystal of over 24 atoms, and those with Pr, Nd or a noble gas. Eleven electron barriers with those metals, seven of them Cr's, were then 0.77 eV off, or 0.43 without Cr on BN, which was 2.2 eV too low. Three more were stopped unfinished.", "properties": {"electron barrier": {"bar": "missed, with an error in a change of substrate of 0.63 eV, against a bar of 0.40 and 1.31 for predicting no change", "least_change_taken_as_resolved": "0.65 eV"}, "hole barrier": {"bar": "missed, with an error in a change of substrate of 0.80 eV, against a bar of 0.40 and 1.71 for predicting no change", "least_change_taken_as_resolved": "0.8 eV"}}, "failed": {"a barrier's change between two metals on one substrate": "an error of 0.44 eV, against a bar of 0.40 and 0.38 for predicting no change", "work of separation": "an error in a change of 1.04 J/m², against a bar of 0.45 and 0.54 for predicting no change"}}, "known_limit": "Against measurements of liquid metals on crystals with a gap, this method's works of separation did worse than predicting no change. They are those of ideal, clean faces, and can be many times the measured ones, above all on diamond, SiC and nitrides.", "warnings": ["Nothing tests how far the two crystals would react in time, or whether this interface could be grown. Other faces, endings or oxygen contents can give very different values."], "caution": "Some of these results are doubtful; see the notes after them.", "substrate": {"formula": "LaRhO3", "space_group": "Pnma", "lattice_lengths_A": [5.721, 7.881, 5.514], "face": "(001)", "cells_in_the_ending": 1, "outer_planes_before_relaxing": "O₂, O at 0.5 Å, La₂Rh₂ at 1.1 Å, O at 1.6 Å", "on_the_relaxed_bare_face": "each element's outermost atom lies at a depth of 0.0 Å for O, 0.8 Å for La and 1.0 Å for Rh", "hse06_gap_eV": 2.15, "r2scan_rvv10_gap_without_spin_orbit_coupling_eV": 0.87, "spin_orbit_coupling_included": true, "bare_ionisation_energy_eV": 5.55, "bare_electron_affinity_eV": 3.41}, "film": {"formula": "NbSi2", "space_group": "P6_222", "lattice_lengths_A": [4.785, 4.785, 6.576], "face": "(10-10)", "cells_in_the_ending": 1, "outer_planes_before_relaxing": "Nb, Si₂ at 0.7 Å, Si at 1.3 Å, Nb₂ at 2.1 Å", "on_the_relaxed_bare_face": "each element's outermost atom lies at a depth of 0.0 Å for Nb and 0.5 Å for Si", "note": "The lattice lengths are the unstrained crystal's, and the bare levels the strained film's.", "bare_work_function_eV": 3.54}, "fit": "3 cells of NbSi₂(10-10) on 2 of LaRhO₃(001), with [1-21-3] along [010], in 90.2 Å² and 241 atoms; the film is strained by −0.7% and −3.8% in the plane and +0.9% along its normal", "values": {"electron_barrier_eV": 0.72, "hole_barrier_eV": 1.43, "work_of_separation_J_per_m2": 3.24, "shortest_distance_across_A": 1.67, "interface_dipole_eV": -0.58}, "standard_errors": {}, "definitions": {"electron_barrier_eV": "The substrate's conduction edge less the Fermi level.", "hole_barrier_eV": "The Fermi level less the substrate's valence edge.", "work_of_separation_J_per_m2": "The energy to part the interface into two relaxed slabs, with the film still strained.", "shortest_distance_across_A": "The shortest distance between an atom of the substrate and one of the film.", "interface_dipole_eV": "How far joining raises the film's levels against the substrate's, from where a common vacuum level puts them."}, "search": ["the learned potential PET-MAD, with D3's dispersion, relaxed 30 placings of 3 pairs of endings, and has a work of separation of 3.56 J/m² for this one", "LaRhO₃ ends, before relaxing and in one cell of its face, in O₂, O at 0.5 Å, La₂Rh₂ at 1.1 Å, O at 1.6 Å", "NbSi₂ ends, before relaxing and in one cell of its face, in Nb, Si₂ at 0.7 Å, Si at 1.3 Å, Nb₂ at 2.1 Å", "NbSi₂ is chiral, and the search may have laid it in either hand"], "other_endings": ["in the same DFT with NbSi₂ ending in Si₂, Si at 0.7 Å, Nb₂ at 1.4 Å, Si at 2.2 Å, which ranks 0.30 J/m² behind: electron barrier 0.81 eV, hole barrier 1.34 eV, dipole +0.34 eV and work of separation 2.90 J/m², with a bare work function of 4.55 eV for NbSi₂ and Si–O nearest across (its joined cell's furthest atom, of Rh, moved 1.49 Å; less sure, for states deep in a bare slab's gap, a rearranged joined cell and the start of a reaction or of mixing)", "in the same DFT with NbSi₂ ending in Si₂, Nb at 0.7 Å, Si₂ at 1.3 Å, Si at 2.0 Å, which ranks 0.60 J/m² behind: electron barrier 0.51 eV, hole barrier 1.63 eV, dipole +0.80 eV and work of separation 2.87 J/m², with a bare work function of 4.72 eV for NbSi₂ and Si–O nearest across (its joined cell's furthest atom, of Si, moved 1.24 Å; less sure, for a field in a slab, states deep in a bare slab's gap and a rearranged joined cell)"], "bonding": "shortest distance across 1.67 Å (Si–O, the film's atom first); contacts within 1.17 times their covalent radii and 0.7 Å of both atoms' shortest: Si–O 3.3 per nm² at 1.67–1.71 Å, Nb–O 3.3 per nm² at 1.90–1.94 Å, Si–Rh 2.2 per nm² at 2.53–2.67 Å, Si–La 1.1 per nm² at 3.32 Å", "structure": {"cell_A": [[0.0, 7.881, 0.0], [-11.442, 0.0, 0.0], [0.0, 0.0, 48.0]], "symbols": "O O O La Rh Rh La O O O O O O La Rh Rh La O O O O O O La Rh Rh La O O O O O O La Rh Rh La O O O O O O La Rh Rh La O O O O O O La Rh Rh La O O O O O O La Rh Rh La O O O O O O La Rh Rh La O O O O O O La Rh Rh La O O O O O O La Rh Rh La O O O O O O La Rh Rh La O O O O O O La Rh Rh La O O O O O O La Rh Rh La O O O O O O La Rh Rh La O O O O O O La Rh Rh La O O O O O O La Rh Rh La O O O Si Si Si Nb Nb Si Si Si Nb Si Si Si Nb Nb Si Si Si Nb Si Si Si Nb Nb Si Si Si Nb Si Si Si Nb Nb Si Si Si Nb Si Si Si Nb Nb Si Si Si Nb Si Si Si Nb Nb Si Si Si Nb Si Si Si Nb Nb Si Si Si Nb Si Si Si Nb Nb Si Si Si Nb Si Si Si Nb Nb Si Si Si Nb", "substrate_atoms": 160, "positions_from_the_learned_potential_A": [[-4.74, 4.11, 6.94], [-4.74, 7.74, 6.93], [-2.99, 1.98, 7.45], [-0.18, 5.93, 7.74], [-3.04, 0.03, 7.95], [-3.04, 3.93, 7.95], [-5.44, 1.98, 7.75], [-2.65, 5.92, 8.15], [-1.18, 3.58, 8.91], [-1.17, 0.38, 8.9], [-4.0, 3.55, 9.64], [-3.97, 0.35, 9.67], [-5.55, 5.91, 10.03], [-2.46, 1.97, 10.5], [-5.73, 0.0, 10.58], [-5.73, 3.94, 10.58], [-3.16, 5.91, 10.63], [-0.13, 1.97, 11.15], [-1.72, 4.34, 11.68], [-1.71, 7.48, 11.68], [-4.57, 4.33, 12.27], [-4.57, 7.49, 12.27], [-2.99, 1.97, 12.82], [-0.35, 5.91, 13.27], [-2.86, 0.0, 13.35], [-2.86, 3.94, 13.35], [-5.37, 1.97, 13.43], [-2.73, 5.91, 13.89], [-1.15, 3.55, 14.43], [-1.15, 0.39, 14.43], [-4.01, 3.55, 15.03], [-4.01, 0.39, 15.03], [-5.59, 5.91, 15.57], [-2.51, 1.97, 16.03], [-5.72, 0.0, 16.11], [-5.72, 3.94, 16.11], [-3.21, 5.91, 16.19], [-0.13, 1.97, 16.65], [-1.71, 4.33, 17.19], [-1.71, 7.49, 17.19], [-4.57, 4.33, 17.79], [-4.57, 7.49, 17.79], [-2.99, 1.97, 18.33], [-0.35, 5.91, 18.78], [-2.86, 0.0, 18.87], [-2.86, 3.94, 18.87], [-5.37, 1.97, 18.95], [-2.73, 5.91, 19.4], [-1.15, 3.55, 19.94], [-1.15, 0.39, 19.94], [-4.01, 3.55, 20.54], [-4.01, 0.39, 20.54], [-5.59, 5.91, 21.09], [-2.51, 1.97, 21.54], [-5.72, 0.0, 21.62], [-5.72, 3.94, 21.62], [-3.21, 5.91, 21.71], [-0.13, 1.97, 22.16], [-1.71, 4.33, 22.7], [-1.71, 7.49, 22.7], [-4.59, 4.31, 23.31], [-4.61, 7.49, 23.32], [-3.05, 1.97, 23.84], [-0.34, 5.93, 24.28], [-2.86, 0.03, 24.38], [-2.83, 3.91, 24.39], [-5.38, 1.91, 24.49], [-2.71, 5.91, 24.89], [-1.16, 3.56, 25.51], [-1.17, 0.5, 25.36], [-3.83, 3.56, 26.24], [-3.95, 0.32, 26.25], [-5.47, 5.85, 26.78], [-2.27, 1.94, 26.97], [-5.58, 7.71, 27.54], [-5.48, 3.96, 27.41], [-3.08, 5.83, 27.11], [-11.31, 2.05, 28.05], [-1.34, 4.48, 28.44], [-1.7, 7.59, 27.95], [-10.46, 4.11, 6.94], [-10.46, 7.74, 6.93], [-8.71, 1.98, 7.45], [-5.9, 5.93, 7.74], [-8.76, 0.03, 7.95], [-8.76, 3.93, 7.95], [-11.16, 1.98, 7.75], [-8.37, 5.92, 8.15], [-6.9, 3.58, 8.91], [-6.89, 0.38, 8.9], [-9.72, 3.55, 9.64], [-9.69, 0.35, 9.67], [-11.27, 5.91, 10.03], [-8.18, 1.97, 10.5], [-0.01, 0.0, 10.58], [-0.01, 3.94, 10.58], [-8.88, 5.91, 10.63], [-5.85, 1.97, 11.15], [-7.44, 4.34, 11.68], [-7.43, 7.48, 11.68], [-10.3, 4.33, 12.27], [-10.3, 7.49, 12.27], [-8.71, 1.97, 12.82], [-6.07, 5.91, 13.27], [-8.58, 0.0, 13.35], [-8.58, 3.94, 13.35], [-11.09, 1.97, 13.43], [-8.45, 5.91, 13.89], [-6.87, 3.55, 14.43], [-6.87, 0.39, 14.43], [-9.73, 3.55, 15.03], [-9.73, 0.39, 15.03], [-11.31, 5.91, 15.57], [-8.23, 1.97, 16.03], [0.0, 0.0, 16.11], [0.0, 3.94, 16.11], [-8.93, 5.91, 16.19], [-5.85, 1.97, 16.65], [-7.44, 4.33, 17.19], [-7.44, 7.49, 17.19], [-10.3, 4.33, 17.79], [-10.3, 7.49, 17.79], [-8.71, 1.97, 18.33], [-6.07, 5.91, 18.78], [-8.58, 0.0, 18.87], [-8.58, 3.94, 18.87], [-11.09, 1.97, 18.95], [-8.45, 5.91, 19.4], [-6.87, 3.55, 19.94], [-6.87, 0.39, 19.94], [-9.73, 3.55, 20.54], [-9.73, 0.39, 20.54], [-11.31, 5.91, 21.09], [-8.23, 1.97, 21.54], [0.0, 0.0, 21.62], [0.0, 3.94, 21.62], [-8.93, 5.91, 21.71], [-5.85, 1.97, 22.16], [-7.44, 4.33, 22.7], [-7.44, 7.49, 22.7], [-10.3, 4.31, 23.32], [-10.3, 7.52, 23.31], [-8.68, 1.97, 23.84], [-5.98, 5.88, 24.34], [-8.53, 0.03, 24.36], [-8.51, 3.9, 24.36], [-11.05, 2.03, 24.45], [-8.35, 5.91, 24.73], [-6.81, 3.53, 25.45], [-6.88, 0.32, 25.54], [-9.59, 3.51, 26.09], [-9.6, 0.4, 26.16], [-11.12, 5.97, 26.58], [-8.12, 1.97, 27.02], [-11.25, 7.88, 27.26], [-11.09, 4.08, 27.36], [-8.78, 6.03, 26.9], [-5.78, 1.9, 27.82], [-7.38, 4.27, 28.07], [-7.59, 7.52, 28.41], [-4.72, 7.4, 41.06], [-4.65, 4.16, 41.07], [-4.69, 1.84, 40.53], [-6.88, 0.67, 39.83], [-2.49, 3.0, 39.83], [-6.6, 3.15, 39.23], [-4.44, 4.3, 38.41], [-4.93, 7.25, 38.4], [-4.69, 1.84, 37.75], [-6.93, 0.76, 37.12], [-2.45, 2.9, 37.12], [-2.78, 0.52, 36.46], [-5.01, 7.29, 35.69], [-4.37, 4.26, 35.69], [-4.68, 1.83, 34.92], [-2.51, 2.97, 34.24], [-6.86, 0.7, 34.27], [-6.59, 3.15, 33.64], [-5.01, 7.32, 32.96], [-4.35, 4.22, 32.93], [-4.67, 1.83, 32.31], [-6.87, 0.71, 31.59], [-2.49, 2.94, 31.48], [-6.56, 3.17, 30.96], [-4.49, 4.29, 29.93], [-5.03, 7.25, 29.94], [-4.91, 1.85, 29.54], [-8.53, 2.14, 41.06], [-8.46, 6.79, 41.07], [-8.5, 4.46, 40.53], [-10.69, 3.3, 39.83], [-6.3, 5.62, 39.83], [-10.41, 5.78, 39.23], [-8.26, 6.92, 38.41], [-8.74, 2.0, 38.4], [-8.5, 4.46, 37.75], [-10.74, 3.39, 37.12], [-6.26, 5.53, 37.12], [-6.6, 3.15, 36.46], [-8.82, 2.04, 35.69], [-8.18, 6.88, 35.69], [-8.5, 4.47, 34.93], [-6.33, 5.6, 34.27], [-10.69, 3.32, 34.27], [-10.42, 5.78, 33.61], [-8.85, 2.08, 32.97], [-8.18, 6.86, 32.97], [-8.49, 4.48, 32.35], [-10.72, 3.38, 31.6], [-6.28, 5.62, 31.56], [-10.36, 5.77, 30.58], [-8.02, 6.95, 29.96], [-8.83, 2.06, 30.24], [-8.39, 4.38, 29.64], [-0.9, 4.77, 41.06], [-0.83, 1.53, 41.07], [-0.87, 7.09, 40.53], [-3.07, 5.93, 39.83], [-10.12, 0.37, 39.83], [-2.78, 0.52, 39.23], [-0.63, 1.67, 38.41], [-1.11, 4.62, 38.4], [-0.88, 7.09, 37.75], [-3.11, 6.02, 37.12], [-10.08, 0.28, 37.12], [-10.41, 5.77, 36.46], [-1.2, 4.67, 35.69], [-0.56, 1.63, 35.69], [-0.88, 7.09, 34.91], [-10.15, 0.35, 34.27], [-3.05, 5.95, 34.24], [-2.78, 0.52, 33.6], [-1.23, 4.69, 32.94], [-0.54, 1.6, 32.91], [-0.89, 7.09, 32.32], [-3.1, 5.94, 31.48], [-10.08, 0.3, 31.56], [-2.94, 0.5, 30.68], [-11.41, 1.78, 29.73], [-1.12, 4.71, 30.08], [-0.85, 7.26, 29.62]], "relaxed_positions_A": [[-4.74, 4.11, 6.94], [-4.74, 7.74, 6.93], [-2.99, 1.98, 7.45], [-0.18, 5.93, 7.74], [-3.04, 0.03, 7.95], [-3.04, 3.93, 7.95], [-5.44, 1.98, 7.75], [-2.65, 5.92, 8.15], [-1.18, 3.58, 8.91], [-1.17, 0.38, 8.9], [-4.0, 3.55, 9.64], [-3.97, 0.35, 9.67], [-5.55, 5.91, 10.03], [-2.46, 1.97, 10.5], [-5.73, 0.0, 10.58], [-5.73, 3.94, 10.58], [-3.16, 5.91, 10.63], [-0.13, 1.97, 11.15], [-1.72, 4.34, 11.68], [-1.71, 7.48, 11.68], [-4.57, 4.33, 12.27], [-4.57, 7.49, 12.27], [-2.99, 1.97, 12.82], [-0.35, 5.91, 13.27], [-2.86, 0.0, 13.35], [-2.86, 3.94, 13.35], [-5.37, 1.97, 13.43], [-2.73, 5.91, 13.89], [-1.15, 3.55, 14.43], [-1.15, 0.39, 14.43], [-4.01, 3.55, 15.03], [-4.01, 0.39, 15.03], [-5.59, 5.91, 15.57], [-2.51, 1.97, 16.03], [-5.72, 0.0, 16.11], [-5.72, 3.94, 16.11], [-3.21, 5.91, 16.19], [-0.13, 1.97, 16.65], [-1.71, 4.33, 17.19], [-1.71, 7.49, 17.19], [-4.57, 4.33, 17.79], [-4.57, 7.49, 17.79], [-2.99, 1.97, 18.33], [-0.35, 5.91, 18.78], [-2.86, 0.0, 18.87], [-2.86, 3.94, 18.87], [-5.37, 1.97, 18.95], [-2.73, 5.91, 19.4], [-1.15, 3.55, 19.94], [-1.15, 0.39, 19.94], [-4.01, 3.55, 20.54], [-4.01, 0.39, 20.54], [-5.59, 5.91, 21.09], [-2.51, 1.97, 21.54], [-5.72, 0.0, 21.62], [-5.72, 3.94, 21.62], [-3.21, 5.91, 21.71], [-0.13, 1.97, 22.16], [-1.71, 4.33, 22.7], [-1.71, 7.49, 22.7], [-4.58, 4.31, 23.3], [-4.62, 7.48, 23.31], [-3.06, 1.97, 23.85], [-0.32, 5.93, 24.29], [-2.87, 0.03, 24.37], [-2.84, 3.91, 24.38], [-5.4, 1.91, 24.5], [-2.7, 5.91, 24.85], [-1.18, 3.59, 25.5], [-1.19, 0.47, 25.36], [-3.85, 3.55, 26.23], [-3.96, 0.34, 26.24], [-5.42, 5.86, 26.77], [-2.28, 1.95, 26.95], [-5.6, 7.71, 27.53], [-5.51, 3.97, 27.41], [-3.02, 5.84, 27.09], [-11.31, 2.04, 28.06], [-1.35, 4.46, 28.45], [-1.69, 7.64, 27.98], [-10.46, 4.11, 6.94], [-10.46, 7.74, 6.93], [-8.71, 1.98, 7.45], [-5.9, 5.93, 7.74], [-8.76, 0.03, 7.95], [-8.76, 3.93, 7.95], [-11.16, 1.98, 7.75], [-8.37, 5.92, 8.15], [-6.9, 3.58, 8.91], [-6.89, 0.38, 8.9], [-9.72, 3.55, 9.64], [-9.69, 0.35, 9.67], [-11.27, 5.91, 10.03], [-8.18, 1.97, 10.5], [-0.01, 0.0, 10.58], [-0.01, 3.94, 10.58], [-8.88, 5.91, 10.63], [-5.85, 1.97, 11.15], [-7.44, 4.34, 11.68], [-7.43, 7.48, 11.68], [-10.3, 4.33, 12.27], [-10.3, 7.49, 12.27], [-8.71, 1.97, 12.82], [-6.07, 5.91, 13.27], [-8.58, 0.0, 13.35], [-8.58, 3.94, 13.35], [-11.09, 1.97, 13.43], [-8.45, 5.91, 13.89], [-6.87, 3.55, 14.43], [-6.87, 0.39, 14.43], [-9.73, 3.55, 15.03], [-9.73, 0.39, 15.03], [-11.31, 5.91, 15.57], [-8.23, 1.97, 16.03], [0.0, 0.0, 16.11], [0.0, 3.94, 16.11], [-8.93, 5.91, 16.19], [-5.85, 1.97, 16.65], [-7.44, 4.33, 17.19], [-7.44, 7.49, 17.19], [-10.3, 4.33, 17.79], [-10.3, 7.49, 17.79], [-8.71, 1.97, 18.33], [-6.07, 5.91, 18.78], [-8.58, 0.0, 18.87], [-8.58, 3.94, 18.87], [-11.09, 1.97, 18.95], [-8.45, 5.91, 19.4], [-6.87, 3.55, 19.94], [-6.87, 0.39, 19.94], [-9.73, 3.55, 20.54], [-9.73, 0.39, 20.54], [-11.31, 5.91, 21.09], [-8.23, 1.97, 21.54], [0.0, 0.0, 21.62], [0.0, 3.94, 21.62], [-8.93, 5.91, 21.71], [-5.85, 1.97, 22.16], [-7.44, 4.33, 22.7], [-7.44, 7.49, 22.7], [-10.29, 4.31, 23.31], [-10.28, 7.52, 23.3], [-8.66, 1.97, 23.85], [-5.98, 5.88, 24.36], [-8.52, 0.03, 24.35], [-8.51, 3.9, 24.36], [-11.06, 2.03, 24.47], [-8.36, 5.9, 24.72], [-6.82, 3.55, 25.47], [-6.88, 0.29, 25.55], [-9.63, 3.49, 26.05], [-9.63, 0.43, 26.09], [-11.15, 5.96, 26.58], [-8.16, 1.97, 27.03], [-11.25, 7.88, 27.27], [-11.06, 4.08, 27.39], [-8.8, 6.03, 26.9], [-5.8, 1.9, 27.81], [-7.4, 4.27, 28.07], [-7.59, 7.52, 28.41], [-4.73, 7.4, 41.11], [-4.66, 4.16, 41.11], [-4.7, 1.84, 40.58], [-6.89, 0.67, 39.87], [-2.5, 3.0, 39.87], [-6.61, 3.15, 39.28], [-4.46, 4.3, 38.45], [-4.94, 7.25, 38.45], [-4.7, 1.84, 37.79], [-6.94, 0.76, 37.16], [-2.46, 2.91, 37.17], [-2.79, 0.52, 36.5], [-5.02, 7.3, 35.73], [-4.38, 4.26, 35.73], [-4.69, 1.84, 34.98], [-2.51, 2.98, 34.25], [-6.87, 0.69, 34.3], [-6.6, 3.15, 33.67], [-5.03, 7.32, 32.98], [-4.37, 4.22, 32.93], [-4.67, 1.83, 32.36], [-6.88, 0.72, 31.61], [-2.49, 2.94, 31.46], [-6.6, 3.17, 30.99], [-4.51, 4.28, 29.87], [-5.04, 7.24, 29.95], [-4.95, 1.83, 29.56], [-8.54, 2.15, 41.11], [-8.47, 6.79, 41.11], [-8.51, 4.47, 40.58], [-10.7, 3.3, 39.87], [-6.31, 5.63, 39.87], [-10.42, 5.78, 39.28], [-8.27, 6.93, 38.45], [-8.75, 2.0, 38.45], [-8.51, 4.46, 37.79], [-10.75, 3.39, 37.16], [-6.27, 5.53, 37.17], [-6.61, 3.15, 36.5], [-8.83, 2.04, 35.73], [-8.19, 6.89, 35.73], [-8.52, 4.47, 34.98], [-6.33, 5.61, 34.29], [-10.71, 3.32, 34.3], [-10.43, 5.78, 33.64], [-8.86, 2.09, 33.0], [-8.19, 6.85, 33.0], [-8.51, 4.49, 32.38], [-10.72, 3.42, 31.59], [-6.32, 5.6, 31.57], [-10.41, 5.82, 30.57], [-7.98, 6.93, 29.96], [-8.85, 2.06, 30.28], [-8.45, 4.36, 29.65], [-0.91, 4.77, 41.11], [-0.84, 1.54, 41.11], [-0.88, 7.09, 40.58], [-3.08, 5.93, 39.87], [-10.13, 0.37, 39.87], [-2.79, 0.52, 39.28], [-0.64, 1.67, 38.45], [-1.13, 4.63, 38.45], [-0.89, 7.09, 37.79], [-3.12, 6.02, 37.16], [-10.09, 0.28, 37.17], [-10.42, 5.78, 36.5], [-1.21, 4.67, 35.73], [-0.57, 1.63, 35.73], [-0.89, 7.09, 34.97], [-10.15, 0.35, 34.3], [-3.08, 5.94, 34.26], [-2.79, 0.52, 33.66], [-1.23, 4.69, 32.95], [-0.56, 1.61, 32.91], [-0.9, 7.09, 32.38], [-3.11, 5.93, 31.48], [-10.06, 0.29, 31.59], [-3.01, 0.51, 30.75], [-11.38, 1.8, 29.74], [-1.13, 4.74, 30.08], [-0.9, 7.31, 29.69]], "largest_force_eV_per_A": 0.06}, "notes_on_the_results": {"warnings": ["Alone, the slab of LaRhO₃ has states deep in its gap, as a face that isn't fully reconstructed does. Its bare levels, the dipole and the work may therefore be far from a real surface's, and so may the line-up where the crystals hardly bond."]}, "run_times": ["structure search with the learned potential PET-MAD and D3 (241 atoms): 750 s on 16 vCPUs (AMD EPYC).", "r²SCAN+rVV10 potentials and edges of a bulk crystal in our DFT code (20 atoms): 6 s on 16 vCPUs (AMD EPYC).", "HSE06 band edges of a bulk crystal in our DFT code (20 atoms): 7 s on 60 vCPUs (AMD EPYC).", "r²SCAN+rVV10 relaxation of a slab in our DFT code, 7 runs (81 to 241 atoms): 91 to 2,651 s each on 16 vCPUs (Intel Xeon).", "r²SCAN+rVV10 single point of a slab in our DFT code, 3 runs (241 atoms): 283 to 621 s each on 60 vCPUs (AMD EPYC, Intel Xeon).", "r²SCAN+rVV10 single point of a slab in our DFT code, 4 runs (81 to 160 atoms): 43 to 393 s each on 16 vCPUs (AMD EPYC, Intel Xeon)."]}